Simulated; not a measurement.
{"formula": "HfAuGe2", "space_group": "P4/nmm", "property": "plasma frequency and Fermi velocity", "method": {"name": "r²SCAN", "program": "The DFT code and BoltzTraP2 26.3.1", "known_error": "In our tests on 28 metals, its plasma frequencies missed the measured ones by 13% in the median and were mostly too high, most of all in the magnets Fe and FeSn, at 1.7 and 2.6 times the measured."}, "notes": ["BoltzTraP2 interpolated the bands from 910 irreducible k-points. The sums over the Fermi surface are at 300 K, without spin–orbit coupling. The plasma frequency is Drude's, unscreened. All electrons are taken to have one mean free path λ, which isn't calculated. Correlations that make electrons heavier are left out."], "structure": {"origin_choice": 2, "cell": {"a": 3.897, "c": 9.391}, "sites": [["Hf", "2c", 0.25, 0.25, 0.2726], ["Au", "2a", 0.75, 0.25, 0], ["Ge", "2b", 0.75, 0.25, 0.5], ["Ge", "2c", 0.25, 0.25, 0.7908]], "relaxed_in": "r²SCAN", "starting_structure": "a guess, made by putting other elements into another crystal's structure, and relaxing or resizing it with learned potentials"}, "values": {"plasma_frequency_eV": 4.8, "rms_fermi_velocity_1e5_m_per_s": 6.61, "resistivity_times_mean_free_path_1e-16_ohm_m2": 14.9, "lowest_plasma_frequency_eV": 4.37, "highest_plasma_frequency_eV": 5.0, "resistivity_times_mean_free_path_along_best_axis_1e-16_ohm_m2": 14.1, "resistivity_times_mean_free_path_along_worst_axis_1e-16_ohm_m2": 16.6}, "ground_state": {"method": "r²SCAN", "program": "dft", "energy_above_hull_meV_per_atom": 92, "magnetic_order": "none"}, "notes_on_the_results": {"notes": ["The plasma frequency is 5.00 eV in the ab plane and 4.37 along c, with a root mean square of 4.80. On their own k-mesh, these sums have 0.36 states per eV and atom at the Fermi level.", "The resistivity times λ is 14.1 × 10⁻¹⁶ Ω m² in the ab plane and 16.6 along c, with a harmonic mean of 14.9."]}, "run_times": {"this_property": ["r²SCAN single point with band energies, 2 runs (8 atoms, 294 k-points): 11 s (bands at 72 k-points) and 23 s (bands at 147 k-points) on 4 vCPUs (AMD EPYC).", "r²SCAN single point with band energies, 5 runs (8 atoms, 294 k-points): from 10 s (bands at 360 k-points) to 24 s (bands at 320 k-points) on 16 vCPUs (AMD EPYC), summing to 81 s.", "BoltzTraP2, band interpolation and Boltzmann transport, 4 runs (8 atoms, 4 bands): from 5 s (72 irreducible k-points) to 9 s (910 irreducible k-points) on 4 vCPUs (AMD EPYC), summing to 25 s.", "Together these used 26 vCPU-minutes."]}}